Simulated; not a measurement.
{"formula": "La2Pd9Ga", "space_group": "Cmmm", "property": "Bader charges", "method": {"name": "r²SCAN, with Bader's analysis of the density", "program": "our DFT code", "known_error": "In our tests on over 100 crystals, our DFT code's and VASP's mean charges of an element differed by 0.01 e in the median, and by about 0.3 e at most, in perchlorates, where our DFT code's match a calculation with all the electrons."}, "notes": ["Sites are numbered by element in the order of the structure's list, and are given only where an element's atoms differ by 0.05 e or more.", "A Bader charge is not an oxidation state: in a salt it's usually smaller, and in an alloy it also counts how the atoms share the space.", "Our own script averages the atoms' charges, and gives any maximum of the density on a bond between two like atoms of a non-metal or metalloid to those atoms.", "Electrons between the atoms, as in an electride, count as an atom's unless the density has a maximum there."], "structure": {"cell": {"a": 5.474, "b": 8.981, "c": 8.952}, "sites": [["La", "4k", 0, 0, 0.2346], ["Pd", "2b", 0.5, 0, 0], ["Pd", "4e", 0.25, 0.25, 0], ["Pd", "4f", 0.25, 0.25, 0.5], ["Pd", "8n", 0, 0.339, 0.2545], ["Ga", "2c", 0.5, 0, 0.5]], "relaxed_in": "r²SCAN", "starting_structure": "a guess, made by putting other elements into another crystal's structure, and relaxing or resizing it with learned potentials"}, "values": {"mean_charges_e": {"La": 1.69, "Pd": -0.43, "Ga": 0.45}, "charges_of_unlike_sites_e": {"Pd1": -0.35, "Pd2": -0.41, "Pd3": -0.45, "Pd4": -0.44}, "mean_basin_volumes_Å3": {"La": 21.0, "Pd": 18.2, "Ga": 14.4}}, "ground_state": {"method": "r²SCAN", "program": "our DFT code", "energy_above_hull_meV_per_atom": 6, "magnetic_order": "none"}, "run_times": {"this_property": ["Our DFT code, r²SCAN single point with Bader charges (12 atoms, 384 k-points): 45 s on 4 vCPUs (AMD EPYC)."]}}